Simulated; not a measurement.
{"film": "amorphous In–Ga–Sn oxide (In:Ga:Sn = 4:1:1)", "defect": "an oxygen vacancy", "series": "Oxygen vacancies in amorphous In–Ga–Sn oxide (In:Ga:Sn = 4:1:1), from site to site", "method": "Plane-wave PAW DFT in our DFT code, at the one k-point (¼, ¼, ¼) and at the film's own fixed lattice. r²SCAN found the structures, with the middle of a smooth cutoff at 330 eV in the searches and then at 540 eV. HSE06, DD-PBE0 and HISS are single points at those structures, at 510 eV. DD-PBE0 has 1/ε∞ = 0.254 of exact exchange, by the film's calculated ε∞, and HISS is a double range-separated hybrid. An even number of electrons was relaxed without spin, and then tested for a lower magnetic state in r²SCAN, but in the hybrids only at saddles with a narrow gap. \"HSE06, relaxed\" is no single point, but has each structure converged again in HSE06. At each charge DFT relaxed starting structures about the site, and for a full shell that stayed there a learned potential proposed more. The lowest form at the site was taken, which needn't be the lowest in the cell. Where hops were searched, it then settled, step by step, into any lower minimum that it reaches with its electrons kept, either over less than 0.2 eV or, if that minimum is no hop away, by a way no higher than its lowest hop. Values are for the settled form unless they say otherwise. A vacancy lies at that O site of the perfect film which is left over when all O are matched to those by the least movement, so it can move while trapped electrons stay on some of the same metals. An ionised one often settles at another site, and its main level then includes that move. Annealing, which wasn't done, would let an ionised one find lower sites and the glass close up further about it, and so raise its levels. Where no other start held two electrons, some moved metals or an O by 1 to 3 Å to make room for them, and how fast such a form arises is unknown. A hop moves an O or H by over 1.5 Å to another site, or changes what an H is bonded to. It keeps any trapped electrons at every minimum and saddle on its way, and in r²SCAN has a barrier back of at least 0.15 eV. Its barrier is r²SCAN's highest saddle over the start, with no zero-point energy or correction for images. Where it has several, those within 0.1 eV of that one were tested too, and some lower ones, as where its prefactor is large. Its rate adds the waiting time over any of them that lengthens the wait by a quarter or more in some method. An untested one may still be the slowest. A rate is along that one way, and counts no time in any minimum but the start. A hop's end may fall further. A single hop may be undone, so these aren't the activation energies of diffusion. Climbing-image nudged elastic bands (NEBs) ran towards the likeliest neighbouring minima. A saddle was sought at each hump, and any that converged was relaxed down both sides, until saddles, or NEBs with no hump, joined the two ends, or a few rounds had run. The lowest hops found are given, with each sort of end in turn. Rates are from harmonic transition-state theory with quantum modes and no thermal expansion, times Skodje and Truhlar's tunnelling factor for a parabolic barrier. A prefactor is one saddle's rate divided by exp(−barrier/kT), so it includes the zero-point energy, which the barrier leaves out. Every method's rate has r²SCAN's prefactor, in which any other mode within 15 cm⁻¹ of zero counts as 15. The modes are the whole cell's, at the lower cutoff. Structures and charges are r²SCAN's. A metal counts as bonded to O and to H within 2.65 and 2.45 Å for In, 2.35 and 2.2 Å for Ga and 2.6 and 2.35 Å for Sn. A bond to O is broken or made if it passes that by 0.15 Å on both sides. Coordinates are in Å from the O, the vacant site, the H or the middle of two H.", "film's_making": "The film is modelled by 6 cubic and periodic cells of 155 atoms, with no surface and no hydrogen of their own. They're fully oxidised (In at +3, Ga at +3, Sn at +4), so no cation dopes them, and they have no carriers. A learned potential cooled each from a melt, at 30 K/ps from 1,900 to 700 K, at no pressure. Its cations began mixed at random, and cells so small can't show whether they would separate. r²SCAN relaxed the cells to zero pressure, though a cube keeps a shear stress, mostly of 1 to 2 GPa, and aged them: it put a vacancy (neutral, and +2) or a proton at each O, or a hydride beside each metal atom, relaxed, undid that and relaxed again, and kept forms that were over 0.04 eV lower with no O–O or metal–metal bond. A wider search can still find lower ones. A sputtered or ALD film isn't made so, and its structure may differ.", "known_errors": "A random sample of defects was repeated, across some tens of amorphous oxides of In or Sn with various other cations. At the same structures, 55 r²SCAN barriers differed in VASP by 0.04 eV (root mean square; 5% of their mean). Against the RPA at the same structures, 227 barriers differed by 14% of their mean in r²SCAN, 8% in HSE06, 7% in DD-PBE0 and 18% in HISS (root mean squares). On average r²SCAN's were 7% lower, and HISS's 7% higher. The following tests are of the same methods in amorphous In–Ga–Zn oxides, and not in this film. At 34 sites r²SCAN's search was repeated with twice the effort and another seed. Of their 50 lowest barriers, 37 stayed within 0.05 eV. The rest moved by a median of 24%, and three several-fold, mostly as the defect began in another form. At the full cutoff and with opposite finite differences, 12 hops' r²SCAN prefactors moved by 0.08 of a decade (root mean square; 20%), but the harmonic approximation itself wasn't tested. Converged again in cells eight times as large, in r²SCAN at the lower cutoff, 61 barriers moved by 0.10 eV (root mean square; 12% of their mean), and most where the defect rearranges the film widely. Nine more had saddles whose filled level lay over r²SCAN's conduction edge or within 0.3 eV of it, and at least four of those ionised. Even with their electrons kept at the defect, the nine fell by 25% on average (17% in HSE06 at those structures), and two by over 75%. ", "lab_check": "Nothing that this method gives for defects in this film has been checked against measurements. Against six measured amorphous oxides with Sn or Mg, HSE06's gaps were on average 31% too narrow, and HISS's and DD-PBE0's 12 and 15% off (root mean squares). What follows is of the same method in oxides of In, Ga and Zn alone. We found no measured barrier or rate that is known to be this defect's, so these values are unchecked. Models of films' anneals and transistors' drift that were built on like calculations have missed their tests against measurements.", "cell": {"atoms": "In40 Ga10 Sn10 O95", "side_Å": 12.66, "film's_density_g/cm³": 6.61}, "site": "cell 5, site 76 (In3Ga), an O that was chosen at random, apart from its cell's others", "charges": [{"charge": "+2", "start": {"vacant_O_site_in_the_perfect_film,_which_isn't_the_chosen_one": {"its_metals_(and_how_many_O_each_has)": "Ga at 1.98 Å (5 O), Ga at 1.99 Å (5 O), In at 2.19 Å (5 O), In at 2.32 Å (6 O)", "Bader_charge_e": -1.32, "electron's_potential_energy_over_the_mean_at_O_eV": 0.22}}, "search": "19 relaxations at neighbouring places, 80 NEBs and 100 saddles", "hops": [{"hop": "the vacancy moves", "saddles_on_the_way": 6, "at_the_highest": "a rearrangement on the way", "film's_change": {"furthest_move": "O by 4.09 Å", "move_over_0.5_Å": "9 O and 1 Ga", "bonds_broken": "5 In–O, 3 Ga–O and 1 Sn–O", "bonds_made": "7 In–O and 3 Ga–O"}, "saddle": {"its_unstable_mode_moves_most": "O", "moving_O's_metals": "Ga at 1.84 Å (4 O), In at 2.24 Å (5 O), In at 2.50 Å (5 O)", "atoms_within_3.5_Å_of_the_moving_O_xyz": "O 0.00 0.00 0.00; Ga 0.04 1.30 -1.31; In -2.23 -0.12 0.24; In 0.52 -1.52 -1.91; In 0.21 1.69 2.13; O 1.86 1.40 -1.42; O -1.81 1.55 1.46; O -0.30 0.30 -2.80; O -2.03 -1.85 -0.88; In 2.91 0.38 0.11; O 2.30 0.97 2.10; O -0.35 3.09 -1.13; O 0.44 -3.25 -0.70; O 2.84 -1.49 1.19; O -3.03 1.33 -1.09", "imaginary_wavenumber_cm⁻¹": 87}, "end": {"metals_about_the_emptied_site": "In2Sn"}, "end_over_the_start_eV": {"r²SCAN": 0.73, "HSE06": 0.97, "DD-PBE0": 0.98, "HISS": 1.29, "HSE06, relaxed": 0.95}, "barrier_eV": {"r²SCAN": 1.01, "HSE06": 1.29, "DD-PBE0": 1.3, "HISS": 1.66, "HSE06, relaxed": 1.28}, "barrier's_range_across_methods": {"eV": 0.65, "percent_of_their_mean": 49}, "zero-point_change_eV": -0.09, "other_saddles_that_slow_it": [{"over_r²SCAN's_highest_eV": {"r²SCAN": -0.02, "HSE06": -0.09, "DD-PBE0": -0.09, "HISS": -0.15}, "imaginary_wavenumber_cm⁻¹": 74, "zero-point_change_eV": -0.08, "prefactor_THz": {"100 °C": 100.0, "250 °C": 74.0, "400 °C": 65.0}}, {"over_r²SCAN's_highest_eV": {"r²SCAN": -0.13, "HSE06": -0.34, "DD-PBE0": -0.35, "HISS": -0.58}, "imaginary_wavenumber_cm⁻¹": 49, "zero-point_change_eV": -0.02, "prefactor_THz": {"100 °C": 2.6, "250 °C": 2.4, "400 °C": 2.3}}], "rates": {"100 °C": {"prefactor_THz": 160.0, "log10_of_the_rate_per_second": {"r²SCAN": 0.1, "HSE06": -3.2, "DD-PBE0": -3.4, "HISS": -8.3, "HSE06, relaxed": -3.2}, "range_in_decades": 8.3}, "250 °C": {"prefactor_THz": 110.0, "log10_of_the_rate_per_second": {"r²SCAN": 3.6, "HSE06": 1.5, "DD-PBE0": 1.4, "HISS": -2.0, "HSE06, relaxed": 1.6}, "range_in_decades": 5.6}, "400 °C": {"prefactor_THz": 94.0, "log10_of_the_rate_per_second": {"r²SCAN": 5.6, "HSE06": 4.2, "DD-PBE0": 4.1, "HISS": 1.5, "HSE06, relaxed": 4.2}, "range_in_decades": 4.1}}, "notes": ["Its rates count the other saddles given too, while the barrier and the prefactor beside them are those of r²SCAN's highest alone. A height over it is from single points at both saddles, as the search left them, with spin tested only at a narrow gap. Relaxed HSE06 takes HSE06's."]}, {"hop": "the vacancy moves", "saddles_on_the_way": 2, "film's_change": {"furthest_move": "O by 2.00 Å", "move_over_0.5_Å": "5 O, 1 In and 1 Ga", "bonds_broken": "7 In–O and 1 Ga–O", "bonds_made": "6 In–O and 2 Ga–O"}, "saddle": {"its_unstable_mode_moves_most": "O", "moving_O's_metals": "In at 1.96 Å (5 O), In at 1.98 Å (4 O)", "atoms_within_3.5_Å_of_the_moving_O_xyz": "O 0.00 0.00 0.00; In -0.32 1.85 -0.55; In -1.18 -1.59 0.14; O 0.55 -2.69 0.73; O 1.33 -1.61 -1.94; O -0.88 2.19 1.67; O 1.69 1.47 -1.87; Ga 1.08 -1.77 2.27; O -0.37 -0.92 3.02; Ga -0.69 0.86 3.01; O 2.11 1.99 1.50; O -3.20 -0.07 -0.89; In -0.50 -1.12 -3.12; O -1.64 -2.36 -1.74", "imaginary_wavenumber_cm⁻¹": 89}, "end": {"metals_about_the_emptied_site": "In3"}, "end_over_the_start_eV": {"r²SCAN": 0.64, "HSE06": 0.86, "DD-PBE0": 0.86, "HISS": 1.17, "HSE06, relaxed": 0.85}, "barrier_eV": {"r²SCAN": 1.07, "HSE06": 1.3, "DD-PBE0": 1.3, "HISS": 1.61, "HSE06, relaxed": 1.28}, "barrier's_range_across_methods": {"eV": 0.53, "percent_of_their_mean": 41}, "zero-point_change_eV": -0.08, "rates": {"100 °C": {"prefactor_THz": 100.0, "log10_of_the_rate_per_second": {"r²SCAN": -0.5, "HSE06": -3.5, "DD-PBE0": -3.6, "HISS": -7.7, "HSE06, relaxed": -3.2}, "range_in_decades": 7.2}, "250 °C": {"prefactor_THz": 74.0, "log10_of_the_rate_per_second": {"r²SCAN": 3.5, "HSE06": 1.4, "DD-PBE0": 1.3, "HISS": -1.6, "HSE06, relaxed": 1.6}, "range_in_decades": 5.1}, "400 °C": {"prefactor_THz": 64.0, "log10_of_the_rate_per_second": {"r²SCAN": 5.8, "HSE06": 4.1, "DD-PBE0": 4.1, "HISS": 1.8, "HSE06, relaxed": 4.3}, "range_in_decades": 4.0}}}, {"hop": "the vacancy moves", "saddles_on_the_way": 3, "film's_change": {"furthest_move": "O by 2.41 Å", "move_over_0.5_Å": "6 O", "bonds_broken": "5 In–O, 2 Ga–O and 1 Sn–O", "bonds_made": "5 In–O and 1 Ga–O"}, "saddle": {"its_unstable_mode_moves_most": "O", "moving_O's_metals": "Ga at 1.78 Å (4 O), In at 2.05 Å (5 O)", "atoms_within_3.5_Å_of_the_moving_O_xyz": "O 0.00 0.00 0.00; Ga 0.72 -0.72 1.46; In -1.62 -0.58 -1.12; Ga -1.01 1.52 1.90; O -0.62 -0.13 2.66; O -1.10 0.81 -2.54; O -1.16 2.70 0.37; O 2.51 -0.22 1.67; O -2.84 -1.00 0.51; In -0.56 2.56 -1.77; O 1.84 2.73 0.27; O 1.03 -0.87 -3.09", "imaginary_wavenumber_cm⁻¹": 104}, "end": {"metals_about_the_emptied_site": "InGaSn"}, "end_over_the_start_eV": {"r²SCAN": 0.91, "HSE06": 0.87, "DD-PBE0": 0.87, "HISS": 0.84, "HSE06, relaxed": 0.86}, "barrier_eV": {"r²SCAN": 1.4, "HSE06": 1.59, "DD-PBE0": 1.6, "HISS": 1.84, "HSE06, relaxed": 1.61}, "barrier's_range_across_methods": {"eV": 0.44, "percent_of_their_mean": 27}, "zero-point_change_eV": -0.06, "other_saddles_that_slow_it": [{"over_r²SCAN's_highest_eV": {"r²SCAN": -0.03, "HSE06": -0.17, "DD-PBE0": -0.18, "HISS": -0.32}, "imaginary_wavenumber_cm⁻¹": 28, "zero-point_change_eV": -0.03, "prefactor_THz": {"100 °C": 190.0, "250 °C": 190.0, "400 °C": 190.0}}], "rates": {"100 °C": {"prefactor_THz": 110.0, "log10_of_the_rate_per_second": {"r²SCAN": -4.9, "HSE06": -7.4, "DD-PBE0": -7.5, "HISS": -10.8, "HSE06, relaxed": -7.7}, "range_in_decades": 5.9}, "250 °C": {"prefactor_THz": 91.0, "log10_of_the_rate_per_second": {"r²SCAN": 0.4, "HSE06": -1.4, "DD-PBE0": -1.4, "HISS": -3.8, "HSE06, relaxed": -1.5}, "range_in_decades": 4.2}, "400 °C": {"prefactor_THz": 84.0, "log10_of_the_rate_per_second": {"r²SCAN": 3.3, "HSE06": 2.0, "DD-PBE0": 2.0, "HISS": 0.1, "HSE06, relaxed": 1.9}, "range_in_decades": 3.2}}, "notes": ["Its rates count the other saddle given too, while the barrier and the prefactor beside them are those of r²SCAN's highest alone. A height over it is from single points at both saddles, as the search left them, with spin tested only at a narrow gap. Relaxed HSE06 takes HSE06's."]}]}, {"charge": "0", "start": {"vacant_O_site_in_the_perfect_film": {"its_metals_(and_how_many_O_each_has)": "Ga at 1.91 Å (5 O), In at 2.20 Å (6 O), In at 2.23 Å (6 O), In at 2.38 Å (6 O)", "Bader_charge_e": -1.3, "electron's_potential_energy_over_the_mean_at_O_eV": -0.27}, "trapped_electrons": {"of_the_highest_filled_level": "Ga with 3 O has 18% (and gains 0.65 e), In with 5 O has 14% (and gains 0.49 e)", "closest_of_those_metals": "Ga–In at 2.70 Å, against 3.57 in the perfect film"}}, "search": "15 relaxations at neighbouring places, 13 NEBs and 16 saddles", "ionising": "It can give electrons to the conduction band. In r²SCAN the lowest such way found has its top 0.04 eV over the start. That is only an upper bound, and has no rate, since the band lies well over its true edge at this k-point.", "hops": "None with a converged saddle and its electrons trapped all the way was found within about 3.5 eV, which doesn't show that there is none.", "notes": ["The search went on past any minimum in which its electrons stayed on the same two metals, or in the same lone pair of a Sn, Sb or Ge, and counted that as its own site."]}], "note_on_the_runs": "A run of rough relaxations has up to four, with the time of all and the steps of the longest.", "run_times": ["rough r²SCAN relaxations of a search, in our DFT code, 11 runs (154 atoms): 236 to 787 s each on 4 vCPUs (AMD EPYC, Intel Xeon).", "rough r²SCAN bands, with their saddles and descents, in our DFT code, 93 runs (154 atoms): 129 to 6,265 s each on 4 vCPUs (AMD EPYC, Intel Xeon).", "r²SCAN saddle search and single point, in our DFT code, 4 runs (154 atoms): 217 to 775 s each on 8 vCPUs (Intel Xeon).", "single points in HSE06, DD-PBE0, HISS, with the search for lower states, in our DFT code, 6 runs (154 atoms): 39 to 47 s each on one H100.", "HSE06 saddle search and single point, in our DFT code, 3 runs (154 atoms): 26 to 33 s each on one H100.", "r²SCAN relaxation and single point, in our DFT code, 3 runs (154 atoms): 179 to 606 s each on 8 vCPUs (Intel Xeon).", "HSE06 relaxation and single point, in our DFT code, 3 runs (154 atoms): 22 to 27 s each on one H100.", "the whole cell's rough r²SCAN force constants, by finite differences, in our DFT code, 7 runs (154 atoms): 163 to 180 s each on one H100.", "single points in r²SCAN, HSE06, DD-PBE0, HISS, with the search for lower states, in our DFT code, 5 runs (154 atoms): 37 to 78 s each on one H100."]}